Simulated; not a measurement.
{"formula": "RbAt2F", "space_group": "P4/mmm", "property": "Bader charges", "method": {"name": "r²SCAN+rVV10, with Bader's analysis of the density", "program": "our DFT code", "known_error": "In our tests on over 100 crystals, our DFT code's and VASP's mean charges of an element differed by 0.01 e in the median, and by about 0.3 e at most, in perchlorates, where our DFT code's match a calculation with all the electrons."}, "notes": ["A Bader charge is not an oxidation state: in a salt it's usually smaller, and in an alloy it also counts how the atoms share the space.", "Our own script averages the atoms' charges, and gives any maximum of the density on a bond between two like atoms of a non-metal or metalloid to those atoms.", "The values leave out spin–orbit coupling.", "The remaining notes are on the crystal's structure and ground state.", "Nearly all the compounds of At from which the hull is built are copies of like elements' compounds, so a missing competing phase is likelier than usual.", "Spin–orbit coupling, left out unless a result names it, is strong in At. In our r²SCAN tests it raised four astatides' formation energies by 0.2 eV per At atom, lowered KAtF₄'s by as much, and narrowed the astatides' gaps by up to 0.9 eV.", "The ground state's two gaps alone don't show whether spin–orbit coupling has inverted the bands.", "With spin–orbit coupling a gap in r²SCAN+rVV10 is usually too narrow, unless the bands are inverted, so it needn't be nearer the real one than the gap without."], "caution": "The crystal's structure or ground state is in some doubt; see the notes after the results.", "values": {"mean_charges_e": {"Rb": 0.87, "At": -0.02, "F": -0.82}, "mean_basin_volumes_Å3": {"Rb": 28.7, "At": 49.5, "F": 16.6}}, "structure": {"cell": {"a": 4.236, "c": 8.162}, "sites": [["Rb", "1a", 0, 0, 0], ["At", "2h", 0.5, 0.5, 0.3215], ["F", "1c", 0.5, 0.5, 0]], "relaxed_in": "r²SCAN+rVV10", "starting_structure": "a guess, made by putting other elements into another crystal's structure, with its cell estimated from like compounds, by learned potentials and a fit to DFT's volumes"}, "ground_state": {"method": "r²SCAN+rVV10", "program": "our DFT code", "energy_above_hull_meV_per_atom": 85, "magnetic_order": "none"}, "notes_on_the_results": {"notes": ["The remaining notes are on the crystal's structure and ground state.", "In r²SCAN+rVV10, a gap as narrow as this crystal's is often half the real one, or less."]}, "run_times": {"this_property": ["Our DFT code, r²SCAN+rVV10 single point with Bader charges (4 atoms, 294 k-points): 6 s on 4 vCPUs (AMD EPYC)."]}}